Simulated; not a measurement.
{"title": "N dissolved in β-Ta, between its sites and at its vacancies", "series": ["Light impurities in β-Ta, at vacancies", "Light impurities in β-Ta, between the sites", "N in elemental metals, at vacancies", "N in elemental metals, between the sites"], "method": "Plane-wave PAW DFT in VASP 6.6.1, in a neutral periodic cell of the ideal crystal, of fixed size, with no spin–orbit coupling. The supercells have no spin, though PBEsol tested the guest's main structures for a moment. The learned potentials PET-OMat-S 1.0 and PET-MAD-S 1.6 proposed structures and shaped the optimiser's steps, and give none of the values. r²SCAN relaxed them with quicker settings: a coarse 2×2×2 k-mesh, a smearing of 0.2 eV, a cutoff of 400 eV, and softer PAW datasets, some with fewer semicore shells. Those also gave the guest's force constants, by central differences with the host held still. Its final energies are single points at 500 eV, with the recommended or harder datasets, on a 4×4×4 mesh in the coarse mesh's density (Harris's energy), extrapolated from a smearing of 0.1 eV to none. For those each structure was given any symmetry that it had within 0.1 Å, and stretched to those datasets' lattice, which was relaxed at 800 eV. r²SCAN+rVV10, PBEsol and RPBE gave single points at those structures on the coarse mesh, stretched to each one's own lattice (for r²SCAN+rVV10 only to first order, by the pressure), and take r²SCAN's correction for the mesh and its force constants. Each relaxed its own gases and elements.", "search": "Each potential relaxed the guest from starts all over the crystal and within 2.8 Å of each vacancy, and shook the lowest forms. r²SCAN screened the unlike low ones by single points, and relaxed the likeliest. A lower form can be missed, and the guest meets no other defect or guest. Twenty random cases were searched again, harder and from another seed but with the same potentials. They gave no lower interstitial, and one trap that was 0.04 eV lower. ", "definitions": "A solution energy is that of putting one guest atom in the crystal, in the lowest form found, and is positive where that costs energy. It's static unless it has the zero-point energies, of the guest and the gas alone. At a vacancy the guest may take the empty site or lie beside it, and the removed atom joins the host. A binding energy is that gained when an interstitial guest meets a vacancy that is already there. A solubility is the guests per host atom in equilibrium with 1 bar of each named gas, for an ideal gas and guests that don't meet. Above about −2 it only says how far the guest's activity must fall for the solution to be dilute, and any compound that the guest forms with the host would cap it. Values at a temperature count the guest's own harmonic vibrations and its equivalent places, but not the host's vibrations, expansion, melting or changes of phase, which can be worth a decade or two. A relaxation volume is the defect's swelling of the crystal at a fixed shape: the rise in the cell's pressure times its volume, over the bulk modulus for an even scaling of the perfect crystal. A free crystal's can differ much where the crystal is anisotropic or its atoms shift under pressure, and a small one even in sign. The strain energy is roughly what the even swelling would release, and hasn't been taken off.", "known_errors": "The main method was set against measurements of B, C, N or O in metals, few of which are the metals of chips: 4 heats of solution were off by 35% on average (0.32 eV, at worst 0.76, and 1 too high), and their changes between hosts by 29%, with the right sign in 3 of the 3 large ones; 3 heats of solution under −2 eV were off by 3% on average (0.18 eV, at worst 0.25, and 2 too high), and their changes between hosts by 15%, with the right sign in 2 of the 2 large ones; 3 solubilities were off by 1.6 decades on average (at worst 1.6, and 1 too high). That missed our marks for the heats of solution. Any other quantity here is unchecked. In tests, a still finer mesh moved solution and binding energies by up to 0.07 eV (6%) in eight cases, harder datasets at 600 eV by up to 0.04 eV (1%) in six, and a self-consistent density moved five solution energies by up to 0.03 eV (1%). Seventeen metals' vacancies were within 3% of a second program's. The fine mesh's own correction can be 0.6 eV (20 to 60%), so the other methods, which borrow it, aren't wholly independent. The cell's size wasn't tested. Relaxation volumes come from the coarse mesh, and were up to 12% off for five interstitials, and probably about 20% for copper's vacancy, though one doubtful test gave 50%.", "host": {"name": "β-Ta", "structure": "σ type (the β phase)", "space_group": "P4_2/mnm (136)", "r²SCAN lattice constants, Å": [10.221, 10.221, 5.308], "r²SCAN bulk modulus, under a uniform stretch with no relaxation, GPa": 206, "supercell": "120 sites, about 14 Å or more from their images"}, "forms": {"as an interstitial": {"solution energy, eV": {"from N₂ gas": {"static": {"r²SCAN": -2.06, "r²SCAN+rVV10": -2.19, "PBEsol": -2.1, "RPBE": -1.46}, "with zero-point energies": {"r²SCAN": -2.05, "r²SCAN+rVV10": -2.19, "PBEsol": -2.08, "RPBE": -1.44}}, "from NH₃, leaving H₂": {"static": {"r²SCAN": -1.07, "r²SCAN+rVV10": -1.2, "PBEsol": -0.87, "RPBE": -0.64}, "with zero-point energies": {"r²SCAN": -1.5, "r²SCAN+rVV10": -1.63, "PBEsol": -1.28, "RPBE": -1.05}}}, "agreement": "r²SCAN, r²SCAN+rVV10, PBEsol and RPBE put the static solution energy from N₂ gas from -2.19 to -1.46 eV, a spread of 35% of r²SCAN's value.", "log₁₀ of the solubility in this form": {"under N₂": {"100 °C": {"r²SCAN": 23.3, "r²SCAN+rVV10": 25.1, "PBEsol": 23.8, "RPBE": 15.0}, "400 °C": {"r²SCAN": 10.9, "r²SCAN+rVV10": 11.9, "PBEsol": 11.2, "RPBE": 6.3}, "800 °C": {"r²SCAN": 5.3, "r²SCAN+rVV10": 5.9, "PBEsol": 5.4, "RPBE": 2.3}}, "under NH₃ and H₂": {"100 °C": {"r²SCAN": 20.1, "r²SCAN+rVV10": 21.7, "PBEsol": 17.2, "RPBE": 13.9}, "400 °C": {"r²SCAN": 11.7, "r²SCAN+rVV10": 12.6, "PBEsol": 10.1, "RPBE": 8.2}, "800 °C": {"r²SCAN": 8.0, "r²SCAN+rVV10": 8.6, "PBEsol": 7.0, "RPBE": 5.8}}}, "r²SCAN's lowest form": {"note": "This is the lowest form only without vibrations. With zero-point energies one whose nearest atoms are 7 Ta lies 0.01 eV under it, and the values with vibrations count that one.", "form": "The guest lies 1.83 Å from the nearest site, which is one of Ta.", "guest's nearest atoms' distances, Å": {"Ta": [2.05, 2.06, 2.07, 2.15, 2.15]}, "guest's Bader charge, e": -1.7, "guest's Bader volume, Å³": 9.8, "quanta of the guest's vibrations, meV": [58, 63, 73], "relaxation volume, Å³": 7.6, "strain energy of the fixed cell, eV": 0.02, "atoms around the guest (x y z from it, Å)": "Ta -0.50 -1.29 -1.51; Ta 1.36 -0.23 1.53; Ta -1.01 1.80 0.02; Ta -1.50 -0.87 1.27; Ta 1.54 0.85 -1.25; Ta 2.20 -1.97 -1.42; Ta 0.59 -2.90 1.44; Ta -1.03 1.78 -2.67; Ta -0.99 1.77 2.70"}, "other low forms": [{"static energy over that form, eV": {"r²SCAN": 0.0, "r²SCAN+rVV10": -0.02, "PBEsol": 0.02, "RPBE": 0.07}, "in r²SCAN": {"form": "The guest lies 1.66 Å from the nearest site, which is one of Ta.", "guest's nearest atoms' distances, Å": {"Ta": [1.99, 2.01, 2.4, 2.4, 2.49, 2.49, 2.5]}, "guest's Bader charge, e": -1.67, "guest's Bader volume, Å³": 10.2, "quanta of the guest's vibrations, meV": [32, 40, 97], "relaxation volume, Å³": 5.1, "strain energy of the fixed cell, eV": 0.01, "atoms around the guest (x y z from it, Å)": "Ta 1.26 -1.26 0.90; Ta -1.31 1.31 -0.77; Ta -0.49 -1.44 -1.85; Ta 1.44 0.49 -1.85; Ta -1.61 -1.74 0.78; Ta 1.74 1.61 0.78; Ta -1.08 1.08 1.99; Ta 2.18 -2.18 -1.88"}}]}, "at a vacancy": {"site": "Ta has 5 kinds of site, and its lowest vacancy found is on the Wyckoff site 8i with or without the guest.", "lone vacancy's formation energy, eV": {"r²SCAN": 3.2, "r²SCAN+rVV10": 3.3, "PBEsol": 3.07, "RPBE": 2.98}, "solution energy, with the making of the vacancy, eV": {"from N₂ gas": {"static": {"r²SCAN": 0.48, "r²SCAN+rVV10": 0.44, "PBEsol": 0.36, "RPBE": 0.96}, "with zero-point energies": {"r²SCAN": 0.5, "r²SCAN+rVV10": 0.45, "PBEsol": 0.38, "RPBE": 0.98}}, "from NH₃, leaving H₂": {"static": {"r²SCAN": 1.48, "r²SCAN+rVV10": 1.44, "PBEsol": 1.59, "RPBE": 1.78}, "with zero-point energies": {"r²SCAN": 1.05, "r²SCAN+rVV10": 1.01, "PBEsol": 1.17, "RPBE": 1.37}}}, "binding energy, eV": {"static": {"r²SCAN": 0.66, "r²SCAN+rVV10": 0.66, "PBEsol": 0.61, "RPBE": 0.55}, "with zero-point energies": {"r²SCAN": 0.66, "r²SCAN+rVV10": 0.66, "PBEsol": 0.61, "RPBE": 0.56}}, "agreement": "r²SCAN, r²SCAN+rVV10, PBEsol and RPBE put the static binding energy from 0.55 to 0.66 eV, a spread of 17% of r²SCAN's value.", "log₁₀ of the vacancies per host atom that would trap half of the guests": {"100 °C": {"r²SCAN": -9.0, "r²SCAN+rVV10": -9.2, "PBEsol": -8.4, "RPBE": -7.9}, "400 °C": {"r²SCAN": -5.1, "r²SCAN+rVV10": -5.2, "PBEsol": -4.7, "RPBE": -4.5}, "800 °C": {"r²SCAN": -3.2, "r²SCAN+rVV10": -3.3, "PBEsol": -3.0, "RPBE": -2.9}}, "log₁₀ of the solubility in this form, with vacancies in equilibrium": {"under N₂": {"100 °C": {"r²SCAN": -11.1, "r²SCAN+rVV10": -10.5, "PBEsol": -9.5, "RPBE": -17.6}, "400 °C": {"r²SCAN": -8.2, "r²SCAN+rVV10": -7.9, "PBEsol": -7.3, "RPBE": -11.8}, "800 °C": {"r²SCAN": -6.8, "r²SCAN+rVV10": -6.6, "PBEsol": -6.2, "RPBE": -9.1}}, "under NH₃ and H₂": {"100 °C": {"r²SCAN": -14.4, "r²SCAN+rVV10": -13.9, "PBEsol": -16.1, "RPBE": -18.7}, "400 °C": {"r²SCAN": -7.5, "r²SCAN+rVV10": -7.2, "PBEsol": -8.4, "RPBE": -9.9}, "800 °C": {"r²SCAN": -4.0, "r²SCAN+rVV10": -3.9, "PBEsol": -4.6, "RPBE": -5.6}}}, "in r²SCAN": {"form": "The guest lies 1.66 Å from the nearest site, which is one of Ta. Site with no atom of its own within 0.7 Å: Ta (2.6 Å from the guest).", "guest's nearest atoms' distances, Å": {"Ta": [2.01, 2.04, 2.27, 2.36, 2.36, 2.4]}, "guest's Bader charge, e": -1.7, "guest's Bader volume, Å³": 10.8, "quanta of the guest's vibrations, meV": [42, 47, 91], "relaxation volume, Å³": -5.2, "strain energy of the fixed cell, eV": 0.01, "atoms around the guest (x y z from it, Å)": "Ta 1.34 -1.25 -0.83; Ta -1.24 1.37 0.86; Ta -0.19 -1.15 1.95; Ta -1.49 -1.71 -0.63; Ta -0.96 1.07 -1.88; Ta 1.79 1.53 -0.43; Ta -3.59 0.34 -0.57; Ta 2.33 -1.99 2.00"}}}, "run_times": ["a perfect crystal, relaxed in r²SCAN in VASP, 3 runs (1 to 30 atoms): 60 to 4,807 s each on 32 vCPUs (AMD EPYC).", "a perfect crystal, relaxed in PBEsol in VASP, 2 runs (1 to 30 atoms): 65 to 2,966 s each on 32 vCPUs (AMD EPYC, Intel Xeon).", "a perfect crystal, relaxed in RPBE in VASP, 2 runs (1 to 30 atoms): 53 to 4,966 s each on 32 vCPUs (AMD EPYC, Intel Xeon).", "a perfect crystal, relaxed in r²SCAN+rVV10 in VASP, 2 runs (1 to 30 atoms): 73 to 3,848 s each on 32 vCPUs (AMD EPYC).", "a reference gas, relaxed in r²SCAN in VASP, with its vibrations, 3 runs (2 to 4 atoms): 197 to 542 s each on 16 vCPUs (AMD EPYC).", "a reference gas, relaxed in PBEsol in VASP, with its vibrations, 3 runs (2 to 4 atoms): 131 to 211 s each on 16 vCPUs (AMD EPYC).", "a reference gas, relaxed in RPBE in VASP, with its vibrations, 3 runs (2 to 4 atoms): 90 to 210 s each on 16 vCPUs (AMD EPYC).", "a reference gas, relaxed in r²SCAN+rVV10 in VASP, with its vibrations, 3 runs (2 to 4 atoms): 550 to 1,448 s each on 16 vCPUs (AMD EPYC).", "single points in r²SCAN and r²SCAN+rVV10 in VASP, with Bader charges by critic2, and r²SCAN's levels on the fine mesh, 11 runs (119 to 121 atoms): 5,773 to 14,078 s each on 32 vCPUs (AMD EPYC, Intel Xeon).", "a PBEsol single point in VASP, on the coarse mesh, 11 runs (119 to 121 atoms): 1,361 to 2,390 s each on 16 vCPUs (AMD EPYC, Intel Xeon).", "a RPBE single point in VASP, on the coarse mesh, 11 runs (119 to 121 atoms): 1,338 to 2,169 s each on 16 vCPUs (AMD EPYC, Intel Xeon).", "a search for forms and paths with the learned potential PET-OMat-S 1.0, which only proposes structures (121 atoms): 760 s on 8 vCPUs (AMD EPYC).", "a search for forms and paths with the learned potential PET-MAD-S 1.6, which only proposes structures (121 atoms): 1,240 s on 8 vCPUs (AMD EPYC).", "the choice of the next runs, with any further paths from the learned potential PET-OMat-S 1.0, 8 runs: 2 to 419 s each on 4 vCPUs (AMD EPYC, Intel Xeon).", "a r²SCAN single point in VASP, to screen a proposed structure, 55 runs (119 to 121 atoms): 1,078 to 3,129 s each on 16 vCPUs (AMD EPYC, Intel Xeon).", "a r²SCAN relaxation in VASP, with the guest's force constants, 8 runs (120 to 121 atoms): 4,215 to 17,141 s each on 32 vCPUs (AMD EPYC, Intel Xeon).", "a r²SCAN search for a saddle in VASP, with the guest's force constants and a descent to its ends, 9 runs (121 atoms): 5,095 to 15,124 s each on 32 vCPUs (AMD EPYC, Intel Xeon).", "a r²SCAN search for a saddle in VASP, from an elastic band, with the guest's force constants and a descent to its ends, 3 runs (121 atoms): 14,195 to 63,394 s each on 32 vCPUs (AMD EPYC).", "PBEsol single points in VASP, with and without spin, 3 runs (120 to 121 atoms): 3,739 to 5,504 s each on 16 vCPUs (AMD EPYC, Intel Xeon).", "a search for single sites' forms with the learned potential PET-MAD-S 1.6, which only proposes structures (119 atoms): 1,420 s on 4 vCPUs (AMD EPYC).", "a search for single sites' forms with the learned potential PET-OMat-S 1.0, which only proposes structures (119 atoms): 773 s on 4 vCPUs (AMD EPYC).", "a r²SCAN relaxation in VASP, 4 runs (119 atoms): 1,493 to 4,038 s each on 32 vCPUs (AMD EPYC, Intel Xeon).", "a search for the guest's forms at a vacancy with the learned potential PET-OMat-S 1.0, which only proposes structures (120 atoms): 525 s on 8 vCPUs (AMD EPYC).", "a search for the guest's forms at a vacancy with the learned potential PET-MAD-S 1.6, which only proposes structures (120 atoms): 779 s on 8 vCPUs (AMD EPYC)."]}